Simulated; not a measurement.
{"series": "Ir at the grain boundaries of Mo (bcc)", "what_changes": "the boundary", "about": "These values are gathered from the members' own records, and the series may have further members that aren't given here. A pair of members is compared in the methods that have both. The methods disagree on it if two put it in opposite orders, each by more than any stated margin, and it's otherwise too close to tell if one is within that margin. Signs are counted likewise. A percentage is null where the mean size is within the margin. Agreement between methods doesn't show that they're right.", "quantities": [{"quantity": "segregation energy, in eV: the guest's lowest form at the boundary less its lowest in the bulk, so negative where it's bound", "methods_and_checks": ["r²SCAN relaxations, from a learned potential's search, with the other methods as single points on those structures, scaled to their own lattices. They're at 0 K, with one guest in a small periodic cell. In our tests on 14 cases in metals, twice the area moved the lowest segregation energy by 0.04 eV on average (6% of the mean size, and at most 0.20 eV), and the change in the work of separation by 0.05 eV on average (5% of the mean size, and at most 0.39 eV). Harder searches on other potentials found a form over 0.05 eV lower, in the bulk or at the boundary, in none of 40 random cases, and on the faces in 1 of 40. This sort missed its lab check, of segregation energies in metals. Differences between guests' enthalpies in one metal were off by 0.43 eV, or 139% of their measured size. The median of three of our higher-energy boundaries stood for a polycrystal. Ours is the lowest site's energy at 0 K, while a measurement is made hot, and averages over many sites."], "members": [{"member": "Σ3 (112)[1-10] symmetric tilt boundary", "r²SCAN": -0.57, "PBEsol": -0.56, "RPBE": -0.54}, {"member": "Σ5 (310)[001] symmetric tilt boundary", "r²SCAN": -0.85, "PBEsol": -0.83, "RPBE": -0.81}, {"member": "Σ13 (510)[001] symmetric tilt boundary", "r²SCAN": -1.03, "PBEsol": -0.93, "RPBE": -0.94}, {"member": "Σ3 (111)[1-10] symmetric tilt boundary", "r²SCAN": -1.47, "PBEsol": -1.38, "RPBE": -1.35}, {"member": "Σ17 (530)[001] symmetric tilt boundary", "r²SCAN": -1.35, "PBEsol": -1.24, "RPBE": -1.25}, {"member": "Σ9 (114)[1-10] symmetric tilt boundary", "r²SCAN": -1.48, "PBEsol": -1.4, "RPBE": -1.36}, {"member": "Σ19 (116)[1-10] symmetric tilt boundary", "r²SCAN": -1.58, "PBEsol": -1.54, "RPBE": -1.52}, {"member": "Σ9 (221)[1-10] symmetric tilt boundary", "r²SCAN": -1.71, "PBEsol": -1.58, "RPBE": -1.57}], "agreement": {"margin": 0.05, "all methods": {"on_each_member's_sign": {"agree": 8, "disagree": 0}, "on_each_pair's_order": {"agree": 26, "disagree": 0, "too_close_to_tell": 2}}, "PBEsol against r²SCAN": {"on_each_member's_sign": {"agree": 8, "disagree": 0}, "on_each_pair's_order": {"agree": 26, "disagree": 0, "too_close_to_tell": 2}, "mean_difference": 0.0725, "mean_absolute_difference_as_percent_of_the_mean_size": 5.8, "mean_absolute_difference_in_changes_between_members_as_percent_of_their_mean_size": 11.3}, "RPBE against r²SCAN": {"on_each_member's_sign": {"agree": 8, "disagree": 0}, "on_each_pair's_order": {"agree": 26, "disagree": 0, "too_close_to_tell": 2}, "mean_difference": 0.0875, "mean_absolute_difference_as_percent_of_the_mean_size": 7.0, "mean_absolute_difference_in_changes_between_members_as_percent_of_their_mean_size": 10.4}}}, {"quantity": "change in the ideal work of separation, in eV for each guest, when the boundary is parted into two free faces, with the guest in its lowest form on or just under either face", "methods_and_checks": ["r²SCAN relaxations, from a learned potential's search, with the other methods as single points on those structures, scaled to their own lattices. They're at 0 K, with one guest in a small periodic cell. In our tests on 14 cases in metals, twice the area moved the lowest segregation energy by 0.04 eV on average (6% of the mean size, and at most 0.20 eV), and the change in the work of separation by 0.05 eV on average (5% of the mean size, and at most 0.39 eV). Harder searches on other potentials found a form over 0.05 eV lower, in the bulk or at the boundary, in none of 40 random cases, and on the faces in 1 of 40. This sort passed its lab check, of the sign of a guest's effect on cohesion in metals. Most of those measurements are loose, and the size of the change is unchecked."], "members": [{"member": "Σ3 (112)[1-10] symmetric tilt boundary", "r²SCAN": -0.34, "PBEsol": -0.27, "RPBE": -0.36}, {"member": "Σ5 (310)[001] symmetric tilt boundary", "r²SCAN": -0.29, "PBEsol": -0.24, "RPBE": -0.33}, {"member": "Σ13 (510)[001] symmetric tilt boundary", "r²SCAN": -0.48, "PBEsol": -0.48, "RPBE": -0.49}, {"member": "Σ3 (111)[1-10] symmetric tilt boundary", "r²SCAN": 0.55, "PBEsol": 0.54, "RPBE": 0.42}, {"member": "Σ17 (530)[001] symmetric tilt boundary", "r²SCAN": 0.23, "PBEsol": 0.19, "RPBE": 0.12}, {"member": "Σ9 (114)[1-10] symmetric tilt boundary", "r²SCAN": 0.27, "PBEsol": 0.29, "RPBE": 0.18}, {"member": "Σ19 (116)[1-10] symmetric tilt boundary", "r²SCAN": 0.27, "PBEsol": 0.35, "RPBE": 0.26}, {"member": "Σ9 (221)[1-10] symmetric tilt boundary", "r²SCAN": 0.67, "PBEsol": 0.62, "RPBE": 0.52}], "agreement": {"margin": 0.05, "all methods": {"on_each_member's_sign": {"agree": 8, "disagree": 0}, "on_each_pair's_order": {"agree": 24, "disagree": 0, "too_close_to_tell": 4}}, "PBEsol against r²SCAN": {"on_each_member's_sign": {"agree": 8, "disagree": 0}, "on_each_pair's_order": {"agree": 24, "disagree": 0, "too_close_to_tell": 4}, "mean_difference": 0.015, "mean_absolute_difference_as_percent_of_the_mean_size": 10.3, "mean_absolute_difference_in_changes_between_members_as_percent_of_their_mean_size": 11.7}, "RPBE against r²SCAN": {"on_each_member's_sign": {"agree": 8, "disagree": 0}, "on_each_pair's_order": {"agree": 24, "disagree": 0, "too_close_to_tell": 4}, "mean_difference": -0.07, "mean_absolute_difference_as_percent_of_the_mean_size": 18.1, "mean_absolute_difference_in_changes_between_members_as_percent_of_their_mean_size": 13.4}}}]}